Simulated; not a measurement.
{"material": "Fm-3m Pd(111) on P4₂/mnm ZnSb₂O₆(100)", "family": "metals on semiconductors and insulators", "design": {"substrate": "ZnSb2O6", "film": "Pd", "fit": 1}, "method": "One abrupt interface between two stoichiometric slabs in vacuum, at 0 K, with the film strained to the substrate. Indices are on the axes of each space group's standard setting. Each crystal was relaxed beforehand in r²SCAN+rVV10 in VASP. The learned potential PET-MAD ranked its faces and endings, and with D3 chose the arrangement, and but for magnetic metals and some other magnets set the film's thinning and inner displacements and each slab's far face, which DFT holds as they are. r²SCAN+rVV10 in our DFT code (PAW, 480 eV, dipole correction) relaxed up to 6 Å on each side of the interface, and the same atoms of each slab alone, for up to three pairs of endings. The values are those of the pair with the highest work of separation less the cost of its two cuts, which is the potential's less what the bare slabs gain in DFT. Band edges are those of the unstrained bulk crystals in HSE06, plus any spin–orbit shift from r²SCAN in VASP, lined up by the atoms' potentials in each slab's middle, and followed to the interface along any field there.", "check_against_measurements": {"summary": "The barriers were compared with published measurements on 249 pairs, whatever face was measured and with a pair's two barriers related by its measured gap, and were 0.45 eV off for electrons and 0.53 for holes (root mean square), with the largest misses on wide gaps. Their differences between two substrates under one metal beat predicting none, though for electrons only narrowly without the gaps of over 5 eV, but those between two metals on one substrate didn't: they were 0.44 eV off against 0.38, though 70% of those measured at 0.2 eV or more had the right sign. The works were compared with those of 62 pairs, mostly from liquid drops on ceramics or glass and then raised by 28% (the median by which the solid metals' calculated surface energies exceed their liquids' measured surface tensions), and were 0.76 J/m² too high on average, most of all on nitrides, SiC and diamond, and their differences were worse than predicting none (1.04 against 0.54 J/m²). The dipole is unchecked. Where two metals' barriers were calculated to differ by 0.65 eV or more, the measured difference was typically a third of that, so a ranking of metals is the calculation's, and may not hold in real contacts. The 25 electron barriers that were calculated at 0.6 eV or less, with 1.5 eV or more for holes, were 0.5 eV too low on average. About a fifth of the library was added after this comparison: most of its magnets, ordered alloys and semimetals, every crystal of over 24 atoms, and those with Pr, Nd or a noble gas. Eleven electron barriers with those metals, seven of them Cr's, were then 0.77 eV off, or 0.43 without Cr on BN, which was 2.2 eV too low. Three more were stopped unfinished.", "properties": {"electron barrier": {"bar": "missed, with an error in a change of substrate of 0.63 eV, against a bar of 0.40 and 1.31 for predicting no change", "least_change_taken_as_resolved": "0.65 eV"}, "hole barrier": {"bar": "missed, with an error in a change of substrate of 0.80 eV, against a bar of 0.40 and 1.71 for predicting no change", "least_change_taken_as_resolved": "0.8 eV"}}, "failed": {"a barrier's change between two metals on one substrate": "an error of 0.44 eV, against a bar of 0.40 and 0.38 for predicting no change", "work of separation": "an error in a change of 1.04 J/m², against a bar of 0.45 and 0.54 for predicting no change"}}, "known_limit": "Against measurements of liquid metals on crystals with a gap, this method's works of separation did worse than predicting no change. They are those of ideal, clean faces, and can be many times the measured ones, above all on diamond, SiC and nitrides.", "warnings": ["Nothing tests how far the two crystals would react in time, or whether this interface could be grown. Other faces, endings or oxygen contents can give very different values."], "caution": "Some of these results are doubtful; see the notes after them.", "substrate": {"formula": "ZnSb2O6", "space_group": "P4_2/mnm", "lattice_lengths_A": [4.668, 4.668, 9.299], "face": "(100)", "cells_in_the_ending": 1, "outer_planes_before_relaxing": "O₃, ZnSb₂ at 0.9 Å, O₃ at 1.8 Å, O₃ at 2.3 Å", "on_the_relaxed_bare_face": "each element's outermost atom lies at a depth of 0.0 Å for O, 0.8 Å for Zn and 1.1 Å for Sb", "hse06_gap_eV": 2.81, "r2scan_rvv10_gap_without_spin_orbit_coupling_eV": 1.65, "spin_orbit_coupling_included": true, "bare_ionisation_energy_eV": 9.42, "bare_electron_affinity_eV": 6.6}, "film": {"formula": "Pd", "space_group": "Fm-3m", "lattice_lengths_A": [3.897, 3.897, 3.897], "face": "(111)", "cells_in_the_ending": 1, "outer_planes_before_relaxing": "Pd, Pd at 2.3 Å", "note": "The lattice lengths are the unstrained crystal's, and the bare levels the strained film's.", "bare_work_function_eV": 5.41}, "fit": "14 cells of Pd(111) on 2 of ZnSb₂O₆(100), with [1-21] along [010], in 86.8 Å² and 228 atoms; the film is strained by −2.2% and −3.6% in the plane and +3.1% along its normal", "values": {"electron_barrier_eV": 0.26, "hole_barrier_eV": 2.55, "work_of_separation_J_per_m2": 1.43, "shortest_distance_across_A": 2.01, "interface_dipole_eV": -1.46}, "standard_errors": {"electron_barrier_eV": 0.2, "hole_barrier_eV": 0.2, "interface_dipole_eV": 0.2}, "definitions": {"electron_barrier_eV": "The substrate's conduction edge less the Fermi level.", "hole_barrier_eV": "The Fermi level less the substrate's valence edge.", "work_of_separation_J_per_m2": "The energy to part the interface into two relaxed slabs, with the film still strained.", "shortest_distance_across_A": "The shortest distance between an atom of the substrate and one of the film.", "interface_dipole_eV": "How far joining raises the film's levels against the substrate's, from where a common vacuum level puts them.", "standard_errors": "Rough allowances for tied endings, a field in a slab, charge in r²SCAN's bands or a semimetal's gap on the k-mesh. They aren't statistical, and leave out the method's own error."}, "search": ["the learned potential PET-MAD, with D3's dispersion, relaxed 32 placings, and has a work of separation of 1.52 J/m² for this one", "ZnSb₂O₆ ends, before relaxing and in one cell of its face, in O₃, ZnSb₂ at 0.9 Å, O₃ at 1.8 Å, O₃ at 2.3 Å"], "other_endings": [], "bonding": "shortest distance across 2.01 Å (Pd–O, the film's atom first); contacts within 1.17 times their covalent radii and 0.7 Å of both atoms' shortest: Pd–O 9.2 per nm² at 2.01–2.26 Å, Pd–Sb 4.6 per nm² at 2.63–2.68 Å, Pd–Zn 1.2 per nm² at 2.93 Å", "structure": {"cell_A": [[4.668, 0.0, 0.0], [0.0, 18.598, 0.0], [0.0, 0.0, 44.8]], "symbols": "O O O Zn Sb Sb O O O O O O Zn Sb Sb O O O O O O Zn Sb Sb O O O O O O Zn Sb Sb O O O O O O Zn Sb Sb O O O O O O Zn Sb Sb O O O O O O Zn Sb Sb O O O O O O Zn Sb Sb O O O O O O Zn Sb Sb O O O O O O Zn Sb Sb O O O O O O Zn Sb Sb O O O O O O Zn Sb Sb O O O O O O Zn Sb Sb O O O O O O Zn Sb Sb O O O O O O Zn Sb Sb O O O O O O Zn Sb Sb O O O Pd Pd Pd Pd Pd Pd Pd Pd Pd Pd Pd Pd Pd Pd Pd Pd Pd Pd Pd Pd Pd Pd Pd Pd Pd Pd Pd Pd Pd Pd Pd Pd Pd Pd Pd Pd Pd Pd Pd Pd Pd Pd Pd Pd Pd Pd Pd Pd Pd Pd Pd Pd Pd Pd Pd Pd Pd Pd Pd Pd Pd Pd Pd Pd Pd Pd Pd Pd Pd Pd Pd Pd Pd Pd Pd Pd Pd Pd Pd Pd Pd Pd Pd Pd", "substrate_atoms": 144, "positions_from_the_learned_potential_A": [[2.95, 6.35, 6.58], [2.94, 2.95, 6.58], [3.11, 0.0, 6.74], [2.57, 4.65, 7.41], [2.39, 1.57, 7.72], [2.39, 7.73, 7.72], [1.29, 18.6, 8.44], [1.24, 3.0, 8.52], [1.24, 6.3, 8.52], [3.66, 7.72, 9.19], [3.67, 1.58, 9.19], [3.71, 4.65, 9.14], [0.03, 0.0, 10.08], [4.65, 6.2, 10.02], [4.65, 3.1, 10.02], [0.89, 4.65, 10.89], [0.94, 1.61, 10.95], [0.95, 7.69, 10.94], [3.27, 6.25, 11.46], [3.27, 3.05, 11.46], [3.23, 0.0, 11.5], [2.33, 4.65, 12.38], [2.33, 1.56, 12.38], [2.33, 7.74, 12.38], [1.45, 0.0, 13.26], [1.4, 3.04, 13.3], [1.4, 6.26, 13.3], [3.74, 7.69, 13.78], [3.74, 1.61, 13.78], [3.78, 4.65, 13.82], [0.0, 0.0, 14.71], [0.0, 6.21, 14.71], [0.0, 3.09, 14.71], [0.88, 4.65, 15.59], [0.93, 1.61, 15.64], [0.93, 7.69, 15.64], [3.26, 6.26, 16.11], [3.26, 3.04, 16.11], [3.22, 0.0, 16.16], [2.33, 4.65, 17.04], [2.33, 1.56, 17.04], [2.33, 7.74, 17.04], [1.45, 0.0, 17.93], [1.4, 3.04, 17.97], [1.4, 6.26, 17.97], [3.74, 7.69, 18.45], [3.74, 1.61, 18.45], [3.78, 4.65, 18.49], [0.0, 0.0, 19.38], [0.0, 6.21, 19.38], [0.0, 3.09, 19.38], [0.89, 4.64, 20.27], [0.93, 1.6, 20.31], [0.96, 7.7, 20.25], [3.3, 6.25, 20.83], [3.28, 3.04, 20.85], [3.25, 0.0, 20.92], [2.31, 4.66, 21.74], [2.31, 1.57, 21.74], [2.33, 7.74, 21.67], [1.39, 0.0, 22.6], [1.33, 3.03, 22.66], [1.32, 6.29, 22.54], [3.63, 7.74, 23.2], [3.59, 1.62, 23.29], [3.75, 4.72, 23.25], [4.62, 0.0, 23.96], [0.06, 6.3, 24.07], [4.66, 3.15, 24.12], [1.25, 4.77, 24.71], [0.81, 1.57, 25.06], [1.16, 7.83, 24.74], [2.95, 15.65, 6.58], [2.94, 12.25, 6.58], [3.11, 9.3, 6.74], [2.57, 13.95, 7.41], [2.39, 10.86, 7.72], [2.39, 17.03, 7.72], [1.29, 9.3, 8.44], [1.24, 12.3, 8.52], [1.24, 15.59, 8.52], [3.66, 17.02, 9.19], [3.67, 10.88, 9.19], [3.71, 13.95, 9.14], [0.03, 9.3, 10.08], [4.65, 15.5, 10.02], [4.65, 12.4, 10.02], [0.89, 13.95, 10.89], [0.94, 10.91, 10.95], [0.95, 16.99, 10.94], [3.27, 15.55, 11.46], [3.27, 12.35, 11.46], [3.23, 9.3, 11.5], [2.33, 13.95, 12.38], [2.33, 10.86, 12.38], [2.33, 17.04, 12.38], [1.45, 9.3, 13.26], [1.4, 12.34, 13.3], [1.4, 15.56, 13.3], [3.74, 16.99, 13.78], [3.74, 10.91, 13.78], [3.78, 13.95, 13.82], [0.0, 9.3, 14.71], [0.0, 15.51, 14.71], [0.0, 12.39, 14.71], [0.88, 13.95, 15.59], [0.93, 10.91, 15.64], [0.93, 16.99, 15.64], [3.26, 15.56, 16.11], [3.26, 12.34, 16.11], [3.22, 9.3, 16.16], [2.33, 13.95, 17.04], [2.33, 10.86, 17.04], [2.33, 17.04, 17.04], [1.45, 9.3, 17.93], [1.4, 12.34, 17.97], [1.4, 15.56, 17.97], [3.74, 16.99, 18.45], [3.74, 10.91, 18.45], [3.78, 13.95, 18.49], [0.0, 9.3, 19.38], [0.0, 15.51, 19.38], [0.0, 12.39, 19.38], [0.89, 13.96, 20.27], [0.96, 10.9, 20.25], [0.93, 17.0, 20.31], [3.29, 15.56, 20.85], [3.3, 12.35, 20.82], [3.27, 9.3, 20.84], [2.31, 13.94, 21.74], [2.33, 10.85, 21.67], [2.31, 17.03, 21.74], [1.38, 9.3, 22.44], [1.32, 12.31, 22.54], [1.33, 15.57, 22.66], [3.59, 16.97, 23.29], [3.63, 10.86, 23.2], [3.76, 13.88, 23.24], [0.04, 9.3, 23.91], [4.66, 15.45, 24.12], [0.06, 12.3, 24.07], [1.25, 13.83, 24.71], [1.16, 10.77, 24.74], [0.81, 17.02, 25.07], [4.62, 18.58, 38.22], [0.73, 17.25, 35.9], [1.51, 15.93, 33.61], [4.65, 18.59, 31.35], [0.8, 17.26, 29.12], [4.02, 17.3, 26.77], [4.62, 2.64, 38.22], [0.73, 1.31, 35.9], [1.51, 18.58, 33.61], [4.64, 2.66, 31.33], [0.8, 1.32, 29.12], [4.02, 1.29, 26.77], [2.28, 1.31, 38.22], [3.07, 18.58, 35.9], [3.85, 17.26, 33.61], [2.32, 1.32, 31.34], [3.15, 18.59, 29.05], [1.71, 18.6, 26.83], [4.62, 5.3, 38.22], [0.73, 3.97, 35.9], [1.51, 2.64, 33.61], [4.63, 5.32, 31.29], [0.76, 3.98, 29.03], [3.93, 3.91, 26.59], [2.28, 3.97, 38.22], [3.07, 2.64, 35.9], [3.85, 1.32, 33.61], [2.31, 3.99, 31.31], [3.12, 2.66, 29.03], [1.68, 2.58, 26.82], [4.62, 7.96, 38.22], [0.73, 6.62, 35.9], [1.51, 5.3, 33.61], [4.63, 7.96, 31.29], [0.74, 6.63, 28.98], [3.89, 6.58, 26.55], [2.28, 6.63, 38.22], [3.07, 5.3, 35.9], [3.85, 3.97, 33.61], [2.3, 6.64, 31.28], [3.09, 5.3, 28.94], [1.6, 5.22, 26.7], [4.62, 10.61, 38.22], [0.73, 9.28, 35.9], [1.51, 7.96, 33.61], [4.63, 10.61, 31.29], [0.75, 9.29, 28.99], [3.89, 9.29, 26.68], [2.28, 9.28, 38.22], [3.07, 7.95, 35.9], [3.85, 6.63, 33.61], [2.29, 9.29, 31.29], [3.08, 7.95, 28.94], [1.57, 7.94, 26.69], [4.62, 13.27, 38.22], [0.73, 11.94, 35.9], [1.51, 10.61, 33.61], [4.63, 13.26, 31.29], [0.74, 11.96, 28.98], [3.89, 12.02, 26.55], [2.28, 11.94, 38.22], [3.07, 10.61, 35.9], [3.85, 9.29, 33.61], [2.3, 11.93, 31.28], [3.08, 10.63, 28.94], [1.57, 10.66, 26.69], [4.62, 15.93, 38.22], [0.73, 14.6, 35.9], [1.51, 13.27, 33.61], [4.64, 15.91, 31.33], [0.76, 14.6, 29.03], [3.93, 14.69, 26.59], [2.28, 14.6, 38.22], [3.07, 13.27, 35.9], [3.85, 11.94, 33.61], [2.31, 14.58, 31.31], [3.09, 13.28, 28.94], [1.6, 13.37, 26.7], [2.28, 17.25, 38.22], [3.07, 15.92, 35.9], [3.85, 14.6, 33.61], [2.32, 17.25, 31.34], [3.12, 15.92, 29.03], [1.68, 16.01, 26.82]], "relaxed_positions_A": [[2.95, 6.35, 6.58], [2.94, 2.95, 6.58], [3.11, 0.0, 6.74], [2.57, 4.65, 7.41], [2.39, 1.57, 7.72], [2.39, 7.73, 7.72], [1.29, 18.6, 8.44], [1.24, 3.0, 8.52], [1.24, 6.3, 8.52], [3.66, 7.72, 9.19], [3.67, 1.58, 9.19], [3.71, 4.65, 9.14], [0.03, 0.0, 10.08], [4.65, 6.2, 10.02], [4.65, 3.1, 10.02], [0.89, 4.65, 10.89], [0.94, 1.61, 10.95], [0.95, 7.69, 10.94], [3.27, 6.25, 11.46], [3.27, 3.05, 11.46], [3.23, 0.0, 11.5], [2.33, 4.65, 12.38], [2.33, 1.56, 12.38], [2.33, 7.74, 12.38], [1.45, 0.0, 13.26], [1.4, 3.04, 13.3], [1.4, 6.26, 13.3], [3.74, 7.69, 13.78], [3.74, 1.61, 13.78], [3.78, 4.65, 13.82], [0.0, 0.0, 14.71], [0.0, 6.21, 14.71], [0.0, 3.09, 14.71], [0.88, 4.65, 15.59], [0.93, 1.61, 15.64], [0.93, 7.69, 15.64], [3.26, 6.26, 16.11], [3.26, 3.04, 16.11], [3.22, 0.0, 16.16], [2.33, 4.65, 17.04], [2.33, 1.56, 17.04], [2.33, 7.74, 17.04], [1.45, 0.0, 17.93], [1.4, 3.04, 17.97], [1.4, 6.26, 17.97], [3.74, 7.69, 18.45], [3.74, 1.61, 18.45], [3.78, 4.65, 18.49], [0.0, 0.0, 19.38], [0.0, 6.21, 19.38], [0.0, 3.09, 19.38], [0.9, 4.64, 20.25], [0.94, 1.61, 20.3], [0.97, 7.69, 20.24], [3.3, 6.25, 20.81], [3.28, 3.04, 20.83], [3.24, -0.0, 20.9], [2.31, 4.66, 21.76], [2.31, 1.57, 21.73], [2.33, 7.74, 21.67], [1.39, -0.0, 22.57], [1.32, 3.02, 22.64], [1.32, 6.29, 22.53], [3.65, 7.73, 23.17], [3.59, 1.63, 23.26], [3.77, 4.71, 23.23], [4.61, -0.0, 23.92], [0.06, 6.29, 24.08], [4.66, 3.14, 24.13], [1.26, 4.75, 24.68], [0.8, 1.52, 25.04], [1.15, 7.84, 24.72], [2.95, 15.65, 6.58], [2.94, 12.25, 6.58], [3.11, 9.3, 6.74], [2.57, 13.95, 7.41], [2.39, 10.86, 7.72], [2.39, 17.03, 7.72], [1.29, 9.3, 8.44], [1.24, 12.3, 8.52], [1.24, 15.59, 8.52], [3.66, 17.02, 9.19], [3.67, 10.88, 9.19], [3.71, 13.95, 9.14], [0.03, 9.3, 10.08], [4.65, 15.5, 10.02], [4.65, 12.4, 10.02], [0.89, 13.95, 10.89], [0.94, 10.91, 10.95], [0.95, 16.99, 10.94], [3.27, 15.55, 11.46], [3.27, 12.35, 11.46], [3.23, 9.3, 11.5], [2.33, 13.95, 12.38], [2.33, 10.86, 12.38], [2.33, 17.04, 12.38], [1.45, 9.3, 13.26], [1.4, 12.34, 13.3], [1.4, 15.56, 13.3], [3.74, 16.99, 13.78], [3.74, 10.91, 13.78], [3.78, 13.95, 13.82], [0.0, 9.3, 14.71], [0.0, 15.51, 14.71], [0.0, 12.39, 14.71], [0.88, 13.95, 15.59], [0.93, 10.91, 15.64], [0.93, 16.99, 15.64], [3.26, 15.56, 16.11], [3.26, 12.34, 16.11], [3.22, 9.3, 16.16], [2.33, 13.95, 17.04], [2.33, 10.86, 17.04], [2.33, 17.04, 17.04], [1.45, 9.3, 17.93], [1.4, 12.34, 17.97], [1.4, 15.56, 17.97], [3.74, 16.99, 18.45], [3.74, 10.91, 18.45], [3.78, 13.95, 18.49], [0.0, 9.3, 19.38], [0.0, 15.51, 19.38], [0.0, 12.39, 19.38], [0.9, 13.96, 20.25], [0.97, 10.91, 20.24], [0.94, 16.99, 20.3], [3.28, 15.56, 20.83], [3.3, 12.35, 20.81], [3.27, 9.3, 20.83], [2.31, 13.94, 21.76], [2.33, 10.86, 21.67], [2.31, 17.03, 21.73], [1.38, 9.3, 22.43], [1.32, 12.3, 22.53], [1.32, 15.58, 22.64], [3.59, 16.97, 23.26], [3.65, 10.87, 23.17], [3.77, 13.89, 23.23], [0.04, 9.3, 23.89], [4.66, 15.45, 24.13], [0.06, 12.3, 24.08], [1.26, 13.85, 24.68], [1.15, 10.76, 24.72], [0.8, 17.07, 25.04], [4.6, 18.59, 38.25], [0.72, 17.26, 35.93], [1.5, 15.93, 33.63], [4.64, 18.59, 31.36], [0.81, 17.27, 29.12], [4.02, 17.29, 26.76], [4.6, 2.65, 38.25], [0.72, 1.32, 35.93], [1.5, 18.59, 33.63], [4.63, 2.66, 31.35], [0.81, 1.32, 29.11], [4.02, 1.3, 26.76], [2.27, 1.32, 38.25], [3.05, 18.59, 35.93], [3.83, 17.26, 33.63], [2.32, 1.33, 31.35], [3.16, 18.59, 29.05], [1.71, 18.59, 26.79], [4.6, 5.31, 38.25], [0.72, 3.97, 35.93], [1.5, 2.65, 33.63], [4.62, 5.32, 31.3], [0.76, 3.97, 29.03], [3.91, 3.91, 26.58], [2.27, 3.98, 38.25], [3.05, 2.65, 35.93], [3.83, 1.32, 33.63], [2.3, 3.99, 31.32], [3.13, 2.65, 29.04], [1.66, 2.61, 26.82], [4.6, 7.96, 38.25], [0.72, 6.63, 35.93], [1.5, 5.31, 33.63], [4.62, 7.97, 31.3], [0.76, 6.62, 28.98], [3.87, 6.58, 26.54], [2.27, 6.63, 38.25], [3.05, 5.3, 35.93], [3.83, 3.98, 33.63], [2.29, 6.64, 31.29], [3.1, 5.3, 28.93], [1.57, 5.25, 26.69], [4.6, 10.62, 38.25], [0.72, 9.29, 35.93], [1.5, 7.96, 33.63], [4.62, 10.62, 31.3], [0.77, 9.29, 29.0], [3.88, 9.3, 26.7], [2.27, 9.29, 38.25], [3.05, 7.96, 35.93], [3.83, 6.64, 33.63], [2.3, 9.29, 31.3], [3.1, 7.95, 28.95], [1.55, 7.95, 26.69], [4.6, 13.28, 38.25], [0.72, 11.95, 35.93], [1.5, 10.62, 33.63], [4.62, 13.27, 31.3], [0.76, 11.97, 28.98], [3.87, 12.01, 26.54], [2.27, 11.95, 38.25], [3.05, 10.62, 35.93], [3.83, 9.29, 33.63], [2.29, 11.94, 31.29], [3.1, 10.64, 28.95], [1.55, 10.65, 26.69], [4.6, 15.93, 38.25], [0.72, 14.6, 35.93], [1.5, 13.28, 33.63], [4.63, 15.92, 31.35], [0.76, 14.62, 29.03], [3.91, 14.68, 26.58], [2.27, 14.6, 38.25], [3.05, 13.27, 35.93], [3.83, 11.95, 33.63], [2.3, 14.59, 31.32], [3.1, 13.29, 28.93], [1.57, 13.34, 26.69], [2.27, 17.26, 38.25], [3.05, 15.93, 35.93], [3.83, 14.61, 33.63], [2.32, 17.26, 31.35], [3.13, 15.93, 29.04], [1.66, 15.98, 26.82]], "largest_force_eV_per_A": 0.046}, "notes_on_the_results": {"warnings": ["The Fermi level has reached r²SCAN's own conduction band, whose carriers hold it back, so the barriers are less sure. The edges are read just behind the relaxed atoms."]}, "run_times": ["structure search with the learned potential PET-MAD and D3 (228 atoms): 682 s on 16 vCPUs (AMD EPYC).", "r²SCAN+rVV10 potentials and edges of a bulk crystal in our DFT code (18 atoms): 7 s on 16 vCPUs (AMD EPYC).", "HSE06 band edges of a bulk crystal in our DFT code (18 atoms): 8 s on 16 vCPUs (AMD EPYC).", "r²SCAN+rVV10 relaxation of a slab in our DFT code, 3 runs (84 to 228 atoms): 193 to 2,661 s each on 16 vCPUs (Intel Xeon).", "r²SCAN+rVV10 single point of a slab in our DFT code (228 atoms): 590 s on 60 vCPUs (Intel Xeon).", "r²SCAN+rVV10 single point of a slab in our DFT code, 2 runs (84 to 144 atoms): 174 to 604 s each on 16 vCPUs (Intel Xeon)."]}